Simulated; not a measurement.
{"formula": "Y8SiBi3Te4", "space_group": "R-3m", "property": "plasma frequency and Fermi velocity", "method": {"name": "r²SCAN+rVV10", "program": "The DFT code and BoltzTraP2 26.3.1", "known_error": "In our tests on 28 metals, its plasma frequencies missed the measured ones by 13% in the median and were mostly too high, most of all in the magnets Fe and FeSn, at 1.7 and 2.6 times the measured."}, "notes": ["BoltzTraP2 interpolated the bands from 344 irreducible k-points. The sums over the Fermi surface are at 300 K, without spin–orbit coupling. The plasma frequency is Drude's, unscreened. All electrons are taken to have one mean free path λ, which isn't calculated. Correlations that make electrons heavier are left out."], "values": {"plasma_frequency_eV": 3.82, "rms_fermi_velocity_1e5_m_per_s": 6.77, "resistivity_times_mean_free_path_1e-16_ohm_m2": 23.4, "lowest_plasma_frequency_eV": 3.81, "highest_plasma_frequency_eV": 3.84, "resistivity_times_mean_free_path_along_best_axis_1e-16_ohm_m2": 23.3, "resistivity_times_mean_free_path_along_worst_axis_1e-16_ohm_m2": 23.4}, "structure": {"cell": {"a": 8.738, "c": 21.351}, "sites": [["Y", "6c", 0, 0, 0.2514], ["Y", "18h", 0.1573, 0.8427, 0.0776], ["Si", "3a", 0, 0, 0], ["Bi", "9e", 0.5, 0, 0], ["Te", "3b", 0, 0, 0.5], ["Te", "9d", 0.5, 0, 0.5]], "relaxed_in": "r²SCAN+rVV10", "starting_structure": "a guess, made by putting other elements into a known structure and scaling its cell"}, "ground_state": {"method": "r²SCAN+rVV10", "program": "dft", "energy_above_hull_meV_per_atom": 19, "magnetic_order": "none"}, "notes_on_the_results": {"notes": ["The plasma frequency is 3.81 eV in the ab plane and 3.84 along c, with a root mean square of 3.82. On their own k-mesh, these sums have 0.36 states per eV and atom at the Fermi level.", "The resistivity times λ is 23.4 × 10⁻¹⁶ Ω m² in the ab plane and 23.3 along c, with a harmonic mean of 23.4."]}, "run_times": {"this_property": ["r²SCAN+rVV10 single point with band energies, 7 runs (16 atoms, 98 k-points): from 17 s (bands at 28 k-points) to 2.0 min (bands at 344 k-points) on 16 vCPUs (Intel Xeon), summing to 9.0 min.", "BoltzTraP2, band interpolation and Boltzmann transport, 4 runs (16 atoms, 6 bands): from 3 s (146 irreducible k-points) to 4 s (344 irreducible k-points) on 4 vCPUs (AMD EPYC), summing to 15 s.", "Together these used 2.4 vCPU-hours."]}}